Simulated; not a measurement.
{"formula": "Ra2SrN2", "space_group": "P-3m1", "property": "plasma frequency and Fermi velocity", "method": {"name": "r²SCAN+rVV10", "program": "The DFT code and BoltzTraP2 26.3.1", "known_error": "In our tests on 28 metals, its plasma frequencies missed the measured ones by 13% in the median and were mostly too high, most of all in the magnets Fe and FeSn, at 1.7 and 2.6 times the measured."}, "notes": ["BoltzTraP2 interpolated the bands from 1103 irreducible k-points. The sums over the Fermi surface are at 300 K, without spin–orbit coupling. The plasma frequency is Drude's, unscreened. All electrons are taken to have one mean free path λ, which isn't calculated. Correlations that make electrons heavier are left out.", "The remaining notes are on the crystal's structure and ground state.", "Nearly all the compounds of Ra from which the hull is built are copies of like elements' compounds, so a missing competing phase is likelier than usual."], "caution": "Some of these results are doubtful; see the notes after them.", "values": {"plasma_frequency_eV": 0.45, "rms_fermi_velocity_1e5_m_per_s": 2.29, "resistivity_times_mean_free_path_1e-16_ohm_m2": 832, "lowest_plasma_frequency_eV": 0.27, "highest_plasma_frequency_eV": 0.52, "resistivity_times_mean_free_path_along_best_axis_1e-16_ohm_m2": 665, "resistivity_times_mean_free_path_along_worst_axis_1e-16_ohm_m2": null}, "structure": {"cell": {"a": 3.909, "c": 10.143}, "sites": [["Ra", "2d", "1/3", "2/3", 0.299], ["Sr", "1a", 0, 0, 0], ["N", "2d", "1/3", "2/3", 0.8354]], "relaxed_in": "r²SCAN+rVV10", "starting_structure": "a guess, made by putting other elements into another crystal's structure, with its cell estimated from like compounds, by learned potentials and a fit to DFT's volumes"}, "ground_state": {"method": "r²SCAN+rVV10", "program": "dft", "energy_above_hull_meV_per_atom": 17, "magnetic_order": "none"}, "notes_on_the_results": {"notes": ["The plasma frequency is 0.52 eV in the ab plane and 0.27 along c, with a root mean square of 0.45. On their own k-mesh, these sums have 0.040 states per eV and atom at the Fermi level.", "The resistivity times λ is 665 × 10⁻¹⁶ Ω m² in the ab plane and 1700 along c, with a harmonic mean of 832. A product of over 999 isn't given as a value, since it is only rough, and the k-mesh's noise can make it far too low.", "In this method it has few carriers, whose number rests on a slight overlap of the bands, so these figures are only rough.", "The remaining notes are on the crystal's structure and ground state.", "The ground state's bands, in r²SCAN+rVV10, touch or overlap only slightly, and that functional can close a real gap.", "Spin–orbit coupling takes the ground state's density of states at the Fermi level from 0.06 to 0.00 per eV per atom."]}, "run_times": {"this_property": ["r²SCAN+rVV10 single point with band energies (5 atoms, 400 k-points, bands at 69 k-points): 24 s on 4 vCPUs (Intel Xeon).", "r²SCAN+rVV10 single point with band energies, 6 runs (5 atoms, 400 k-points): from 6 s (bands at 320 k-points) to 31 s (bands at 1,103 k-points) on 16 vCPUs, summing to 94 s.", "BoltzTraP2, band interpolation and Boltzmann transport, 4 runs (5 atoms): from 3 s (6 bands, 69 irreducible k-points) to 8 s (6 bands, 1,103 irreducible k-points) on 4 vCPUs (AMD EPYC), summing to 18 s.", "Together these used 28 vCPU-minutes."]}}